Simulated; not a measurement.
{"formula": "BaGdF5", "space_group": "C2/c", "property": "orbital make-up of the electronic states", "method": {"name": "r²SCAN, with Löwdin's projections of the states", "program": "our DFT code", "known_error": "In our tests on 61 crystals, our DFT code and VASP agreed within 0.05 eV on a centre and 1 point on a share nine times in ten, but another choice of orbitals often changes a share by 10 to 60% of itself, and typically moves a centre by 0.1 eV, or by 0.3 for an early metal's d and 0.7 for a metal's p."}, "notes": ["Our DFT code projects the states on free atoms' orbitals, made orthogonal by Löwdin's method, and our own script averages over energy, so counts and shares are approximate.", "A shell's centre is the mean energy of the middle 80% of its filled states, over all its element's atoms, and its marks are the means around their 10% and 90% points. Its count includes its share of the bonds, so a formally empty shell has one too.", "What a shell has below the lowest energy that is counted, as in the 2s bands of N, O and F, is left out, so its count can be short.", "r²SCAN puts Gd's filled 4f states about 3 eV too high, and its empty ones too low.", "Energies are from the valence-band top, and states are counted down to −12 eV, or −17 for Ba 5p. A shell may have gaps between its marks, so its centre is a mean and needn't be a level. Weight in a distant band can pull a mark far out, and the centre too.", "The shares of the highest filled and the lowest empty state are means over any states that are degenerate with them. Those within 0.3 eV can differ, since a flatter band nearby can outweigh that state.", "The rest of the states lies in shells that aren't named, such as most elements' outer s, or in no orbital, as between the atoms. Most metals' empty p shells aren't projected on, so their neighbours' counts and shares take in part of that weight.", "The empty d shell of Ba is projected on for the shares, and not for the counts.", "The d shells of Ba and Gd are wide enough to take in part of the neighbours' states, so their weight in the filled states can be too high.", "These states are calculated without spin–orbit coupling, which would split Ba 5p and Gd 4f.", "The remaining notes are on the crystal's structure and ground state.", "The gap of a halide in r²SCAN is typically 25 to 35% too narrow, by our tests.", "r²SCAN can choose the wrong magnetic order, or give one to a crystal that really has none."], "caution": "The crystal's structure or ground state is in some doubt; see the notes after the results.", "structure": {"cell": {"a": 4.453, "b": 16.323, "c": 5.929, "beta": 92.72}, "sites": [["Ba", "4e", 0, 0.1738, 0.25], ["Gd", "4e", 0, 0.4255, 0.25], ["F", "4e", 0, 0.8798, 0.25], ["F", "8f", 0.0107, 0.3145, 0.008], ["F", "8f", 0.2291, 0.4642, 0.5956]], "relaxed_in": "r²SCAN", "starting_structure": "a guess, made by putting other elements into another crystal's structure, and relaxing or resizing it with learned potentials"}, "values": {"filled_shells": {"Ba 5p": {"electrons_per_atom": 5.9, "centre_eV": -8.54, "lower_mark_eV": -8.7, "upper_mark_eV": -7.2}, "Gd 5d": {"electrons_per_atom": 1.0, "centre_eV": -2.25, "lower_mark_eV": -2.8, "upper_mark_eV": -1.3}, "Gd 4f": {"electrons_per_atom": 7.1, "centre_eV": -0.65, "lower_mark_eV": -1.6, "upper_mark_eV": -0.2}, "F 2p": {"electrons_per_atom": 5.7, "centre_eV": -1.43, "lower_mark_eV": -2.5, "upper_mark_eV": -0.5}}, "shares_within_0.3_eV_of_the_valence_band_top_percent": {"Gd 4f": 53, "F 2p": 45, "the rest": 1}, "shares_within_0.3_eV_of_the_conduction_band_bottom_percent": {"Gd 4f": 98, "F 2p": 1}, "shares_of_the_highest_filled_state_percent": {"F 2p": 62, "Gd 4f": 38}, "shares_of_the_lowest_empty_state_percent": {"Gd 4f": 99, "the rest": 1}, "other_spins_edge_below_the_valence_band_top_eV": 0.34, "other_spins_edge_above_the_conduction_band_bottom_eV": 1.21, "top_and_bottom_have_opposite_spins": true}, "ground_state": {"method": "r²SCAN", "program": "our DFT code", "energy_above_hull_meV_per_atom": 0, "magnetic_order": "ferromagnetic", "kind_of_order_is_decided_in_this_method": false}, "notes_on_the_results": {"notes": ["The highest energy at which Ba 5p holds most of the states is −8.34 eV, and the next band begins 5.45 eV above that.", "The remaining notes are on the crystal's structure and ground state.", "The magnetic order is undecided, since the lowest states are too close to rank with confidence.", "The gap depends on the order: in r²SCAN and on the same k-points, another state, with opposed spins and no net moment, has a gap that is 0.09 eV wider."]}, "run_times": {"this_property": ["Our DFT code, r²SCAN single point with density of states, 2 runs (14 atoms, 180 k-points, 1,690-point k-mesh for the density of states, spin-polarised): 1.7 to 2.4 min each on 16 vCPUs (Intel Xeon).", "Of these, the runs added for the analysis of the shells (methods run: r²SCAN) used 38 vCPU-minutes.", "Of these, the runs added for the analysis of the band edges (methods run: r²SCAN) used 27 vCPU-minutes.", "A calculation may also rest on runs that weren't added for it."]}}